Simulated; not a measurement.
{"material": "F-43m SiC(110) on Fddd InOF(101)", "family": "junctions of semiconductors and insulators", "design": {"substrate": "InOF", "film": "SiC", "fit": 1}, "method": "One abrupt interface between two stoichiometric slabs in vacuum, at 0 K, with the film strained to the substrate. Indices are on the axes of each space group's standard setting. Each crystal was relaxed beforehand in r²SCAN+rVV10 in VASP. The learned potential PET-MAD ranked its faces and endings, and with D3 chose the arrangement, and but for magnetic metals and some other magnets set the film's thinning and inner displacements and each slab's far face, which DFT holds as they are. r²SCAN+rVV10 in our DFT code (PAW, 480 eV, dipole correction) relaxed up to 6 Å on each side of the interface, and the same atoms of each slab alone, for up to three pairs of endings. The values are those of the pair with the highest work of separation less the cost of its two cuts, which is the potential's less what the bare slabs gain in DFT. Band edges are those of the unstrained bulk crystals in HSE06, plus any spin–orbit shift from r²SCAN in VASP, lined up by the atoms' potentials in each slab's middle, and followed to the interface along any field there.", "check_against_measurements": {"summary": "The valence offsets were compared with published measurements on 103 pairs, whatever face was measured, and the conduction offsets on 40, many of them derived from measured gaps. They were 0.91 and 0.93 eV off (root mean square). Half of the valence offsets were within 0.38 eV, but 19 missed by over 1 eV, and the worst by 3.9 eV. Sorted afterwards, those with a face that is said to be made neutral by a partly filled plane, or with a warning of a field, did no better than predicting no change, and those with a gap of over 6 eV were about 1.2 eV off. The work and the dipole are unchecked. About a fifth of the library was added after this comparison: most of its magnets, ordered alloys and semimetals, every crystal of over 24 atoms, and those with Pr, Nd or a noble gas.", "properties": {"valence offset": {"bar": "missed, with a mean error in a change of 0.92 eV, against a bar of 0.35 and 1.76 for predicting no change", "least_change_taken_as_resolved": "0.95 eV"}, "conduction offset": {"bar": "missed, with a mean error in a change of 0.70 eV, against a bar of 0.35 and 1.42 for predicting no change", "least_change_taken_as_resolved": "0.95 eV"}}}, "known_limit": "Our DFT code often warns that a k-mesh, which is shifted off Γ, lacks the crystal's symmetry. For 107 bulk crystals with that warning, the HSE06 gaps were within 0.1 eV of VASP's. Its effect on the slabs is untested.", "warnings": ["Nothing tests how far the two crystals would react in time, or whether this interface could be grown. Other faces, endings or oxygen contents can give very different values."], "caution": "Some of these results are doubtful; see the notes after them.", "substrate": {"formula": "InOF", "space_group": "Fddd", "lattice_lengths_A": [7.045, 8.39, 10.218], "face": "(101)", "cells_in_the_ending": 1, "outer_planes_before_relaxing": "F, O₂ at 0.7 Å, In₄F₂ at 1.5 Å, O₂ at 2.2 Å (the cut goes through a plane of F₂, and leaves it partly filled, with F)", "on_the_relaxed_bare_face": "each element's outermost atom lies at a depth of 0.0 Å for F, 0.6 Å for O and 1.2 Å for In", "hse06_gap_eV": 3.14, "r2scan_rvv10_gap_without_spin_orbit_coupling_eV": 2.12, "spin_orbit_coupling_included": true, "bare_ionisation_energy_eV": 8.41, "bare_electron_affinity_eV": 5.27}, "film": {"formula": "SiC", "space_group": "F-43m", "lattice_lengths_A": [4.35, 4.35, 4.35], "face": "(110)", "cells_in_the_ending": 1, "outer_planes_before_relaxing": "SiC, SiC at 1.5 Å", "on_the_relaxed_bare_face": "each element's outermost atom lies at a depth of 0.0 Å for C and 0.2 Å for Si", "note": "The lattice lengths are the unstrained crystal's, and the bare levels the strained film's.", "hse06_gap_eV": 2.22, "r2scan_rvv10_gap_without_spin_orbit_coupling_eV": 1.68, "spin_orbit_coupling_included": false, "bare_ionisation_energy_eV": 6.62, "bare_electron_affinity_eV": 4.4}, "fit": "4 cells of SiC(110) on 1 of InOF(101), with [1-10] along [10-1], in 52.1 Å² and 180 atoms; the film is strained by +0.9% and −3.6% in the plane and +1.1% along its normal", "values": {"valence_offset_eV": 1.35, "conduction_offset_eV": 0.43, "work_of_separation_J_per_m2": 2.81, "shortest_distance_across_A": 1.66, "interface_dipole_eV": -0.43, "alignment": "staggered (type II), with the lower conduction edge in InOF and the higher valence edge in SiC"}, "standard_errors": {}, "definitions": {"valence_offset_eV": "The film's valence edge less the substrate's.", "conduction_offset_eV": "The film's conduction edge less the substrate's.", "work_of_separation_J_per_m2": "The energy to part the interface into two relaxed slabs, with the film still strained.", "shortest_distance_across_A": "The shortest distance between an atom of the substrate and one of the film.", "interface_dipole_eV": "How far joining raises the film's levels against the substrate's, from where a common vacuum level puts them."}, "search": ["the learned potential PET-MAD, with D3's dispersion, relaxed 32 placings, and has a work of separation of 2.87 J/m² for this one", "InOF ends, before relaxing and in one cell of its face, in F, O₂ at 0.7 Å, In₄F₂ at 1.5 Å, O₂ at 2.2 Å (the cut goes through a plane of F₂, and leaves it partly filled, with F)", "SiC ends, before relaxing and in one cell of its face, in SiC, SiC at 1.5 Å"], "other_endings": [], "bonding": "shortest distance across 1.66 Å (Si–O, the film's atom first); contacts within 1.17 times their covalent radii and 0.7 Å of both atoms' shortest: Si–O 3.8 per nm² at 1.66 Å, Si–F 1.9 per nm² at 1.66 Å, C–In 7.7 per nm² at 2.33–2.51 Å", "structure": {"cell_A": [[6.206, 0.0, 0.0], [0.0, 8.39, 0.0], [0.0, 0.0, 51.2]], "symbols": "F O O In In In In F F O O F F O O In In In In F F O O F F O O In In In In F F O O F F O O In In In In F F O O F F O O In In In In F F O O F F O O In In In In F F O O F F O O In In In In F F O O F Si C Si C Si C Si C Si C Si C Si C Si C Si C Si C Si C Si C Si C Si C Si C Si C Si C Si C Si C Si C Si C Si C Si C Si C Si C Si C Si C Si C Si C Si C Si C Si C Si C Si C Si C Si C Si C Si C Si C Si C Si C Si C Si C Si C Si C Si C Si C Si C", "substrate_atoms": 84, "positions_from_the_learned_potential_A": [[1.41, 7.46, 6.54], [1.52, 2.11, 7.13], [4.69, 8.34, 7.15], [2.55, 3.74, 7.93], [5.91, 6.76, 7.8], [2.68, 0.33, 7.74], [5.84, 1.6, 7.97], [0.92, 5.07, 7.57], [4.14, 5.06, 7.49], [0.79, 0.04, 8.8], [3.88, 2.13, 8.6], [0.13, 3.18, 9.35], [3.12, 7.16, 9.21], [5.75, 6.26, 9.91], [2.62, 4.21, 9.98], [0.7, 7.97, 10.81], [3.8, 2.51, 10.76], [0.67, 4.62, 10.82], [3.79, 5.9, 10.76], [5.34, 1.06, 10.78], [2.33, 1.0, 10.85], [4.91, 4.21, 11.57], [1.83, 6.29, 11.58], [4.34, 7.34, 12.23], [1.24, 3.15, 12.23], [3.74, 2.1, 12.89], [0.64, 0.0, 12.89], [4.89, 3.78, 13.68], [1.79, 6.71, 13.68], [4.89, 0.42, 13.68], [1.79, 1.68, 13.68], [3.34, 5.24, 13.68], [0.24, 5.24, 13.68], [2.94, 0.0, 14.47], [6.04, 2.1, 14.47], [2.34, 3.15, 15.13], [5.45, 7.34, 15.13], [1.75, 6.29, 15.79], [4.85, 4.2, 15.79], [2.9, 7.97, 16.58], [6.0, 2.52, 16.58], [2.9, 4.61, 16.58], [6.0, 5.87, 16.58], [1.34, 1.05, 16.58], [4.45, 1.05, 16.58], [0.94, 4.2, 17.37], [4.05, 6.29, 17.37], [0.34, 7.34, 18.03], [3.45, 3.15, 18.03], [5.95, 2.1, 18.69], [2.85, 0.0, 18.69], [0.9, 3.78, 19.48], [4.0, 6.71, 19.48], [0.9, 0.42, 19.48], [4.0, 1.68, 19.48], [5.55, 5.24, 19.48], [2.45, 5.24, 19.48], [5.15, 0.0, 20.27], [2.05, 2.1, 20.27], [4.55, 3.15, 20.93], [1.45, 7.34, 20.93], [3.99, 6.29, 21.6], [0.82, 4.18, 21.6], [5.14, 7.97, 22.41], [1.97, 2.48, 22.35], [5.1, 4.61, 22.38], [2.0, 5.85, 22.28], [3.51, 1.01, 22.54], [0.54, 0.97, 22.44], [3.1, 4.12, 23.07], [0.11, 6.33, 23.21], [2.68, 7.22, 23.79], [5.55, 2.99, 23.76], [1.95, 2.06, 24.65], [5.12, 0.16, 24.54], [3.08, 3.93, 25.14], [0.03, 6.33, 25.36], [3.11, 0.37, 25.13], [6.17, 1.78, 25.42], [1.11, 4.54, 24.97], [4.44, 5.48, 24.74], [1.55, 7.53, 26.11], [4.63, 3.08, 26.23], [4.49, 7.2, 26.53], [6.17, 2.13, 44.42], [4.62, 2.93, 44.66], [4.62, 4.0, 43.15], [6.18, 0.84, 43.11], [6.18, 1.91, 41.53], [4.62, 2.96, 41.55], [4.62, 4.0, 40.0], [6.18, 0.86, 39.99], [6.18, 1.91, 38.44], [4.63, 2.96, 38.44], [4.63, 4.01, 36.89], [6.18, 0.86, 36.89], [6.18, 1.91, 35.33], [4.63, 2.96, 35.33], [4.63, 4.01, 33.77], [6.18, 0.86, 33.77], [6.18, 1.9, 32.22], [4.63, 2.96, 32.23], [4.62, 4.01, 30.67], [6.18, 0.86, 30.67], [6.17, 1.91, 29.1], [4.64, 2.96, 29.13], [4.66, 4.02, 27.6], [6.18, 0.87, 27.56], [6.17, 6.32, 44.42], [4.62, 7.13, 44.66], [4.62, 8.2, 43.15], [6.18, 5.03, 43.11], [6.18, 6.11, 41.53], [4.62, 7.16, 41.55], [4.62, 8.2, 40.0], [6.18, 5.05, 39.99], [6.18, 6.1, 38.44], [4.63, 7.15, 38.44], [4.63, 8.2, 36.89], [6.18, 5.06, 36.89], [6.18, 6.1, 35.33], [4.63, 7.15, 35.33], [4.63, 8.2, 33.77], [6.18, 5.06, 33.77], [6.18, 6.11, 32.22], [4.62, 7.15, 32.24], [4.62, 8.21, 30.7], [6.18, 5.06, 30.67], [6.17, 6.12, 29.11], [4.62, 7.15, 29.17], [4.61, 8.31, 27.74], [6.16, 5.1, 27.53], [3.07, 2.13, 44.42], [1.52, 2.93, 44.66], [1.52, 4.0, 43.15], [3.07, 0.84, 43.11], [3.07, 1.91, 41.53], [1.52, 2.96, 41.55], [1.52, 4.0, 40.0], [3.07, 0.86, 39.99], [3.07, 1.91, 38.44], [1.52, 2.96, 38.44], [1.52, 4.01, 36.89], [3.07, 0.86, 36.89], [3.07, 1.91, 35.33], [1.52, 2.96, 35.33], [1.52, 4.01, 33.77], [3.07, 0.86, 33.77], [3.07, 1.91, 32.21], [1.52, 2.95, 32.23], [1.52, 4.01, 30.7], [3.07, 0.88, 30.65], [3.08, 1.93, 29.05], [1.5, 2.94, 29.14], [1.5, 4.25, 27.86], [3.08, 0.84, 27.56], [3.07, 6.32, 44.42], [1.52, 7.13, 44.66], [1.52, 8.2, 43.15], [3.07, 5.03, 43.11], [3.07, 6.11, 41.53], [1.52, 7.16, 41.55], [1.52, 8.2, 40.0], [3.07, 5.05, 39.99], [3.07, 6.1, 38.44], [1.52, 7.15, 38.44], [1.52, 8.2, 36.89], [3.07, 5.06, 36.89], [3.07, 6.1, 35.33], [1.52, 7.15, 35.33], [1.52, 8.2, 33.77], [3.07, 5.06, 33.77], [3.07, 6.1, 32.21], [1.52, 7.16, 32.22], [1.53, 8.2, 30.66], [3.07, 5.06, 30.66], [3.08, 6.1, 29.06], [1.52, 7.14, 29.1], [1.53, 8.26, 27.59], [3.09, 4.95, 27.56]], "relaxed_positions_A": [[1.41, 7.46, 6.54], [1.52, 2.11, 7.13], [4.69, 8.34, 7.15], [2.55, 3.74, 7.93], [5.91, 6.76, 7.8], [2.68, 0.33, 7.74], [5.84, 1.6, 7.97], [0.92, 5.07, 7.57], [4.14, 5.06, 7.49], [0.79, 0.04, 8.8], [3.88, 2.13, 8.6], [0.13, 3.18, 9.35], [3.12, 7.16, 9.21], [5.75, 6.26, 9.91], [2.62, 4.21, 9.98], [0.7, 7.97, 10.81], [3.8, 2.51, 10.76], [0.67, 4.62, 10.82], [3.79, 5.9, 10.76], [5.34, 1.06, 10.78], [2.33, 1.0, 10.85], [4.91, 4.21, 11.57], [1.83, 6.29, 11.58], [4.34, 7.34, 12.23], [1.24, 3.15, 12.23], [3.74, 2.1, 12.89], [0.64, 0.0, 12.89], [4.89, 3.78, 13.68], [1.79, 6.71, 13.68], [4.89, 0.42, 13.68], [1.79, 1.68, 13.68], [3.34, 5.24, 13.68], [0.24, 5.24, 13.68], [2.94, 0.0, 14.47], [6.04, 2.1, 14.47], [2.34, 3.15, 15.13], [5.45, 7.34, 15.13], [1.75, 6.29, 15.79], [4.85, 4.2, 15.79], [2.9, 7.97, 16.58], [6.0, 2.52, 16.58], [2.9, 4.61, 16.58], [6.0, 5.87, 16.58], [1.34, 1.05, 16.58], [4.45, 1.05, 16.58], [0.94, 4.2, 17.37], [4.05, 6.29, 17.37], [0.34, 7.34, 18.03], [3.45, 3.15, 18.03], [5.95, 2.1, 18.69], [2.85, 0.0, 18.69], [0.9, 3.78, 19.48], [4.0, 6.71, 19.48], [0.9, 0.42, 19.48], [4.0, 1.68, 19.48], [5.55, 5.24, 19.48], [2.45, 5.24, 19.48], [5.15, 0.0, 20.27], [2.05, 2.1, 20.27], [4.55, 3.15, 20.93], [1.45, 7.34, 20.93], [3.99, 6.28, 21.58], [0.82, 4.19, 21.58], [5.11, 7.98, 22.43], [1.94, 2.48, 22.38], [5.1, 4.62, 22.4], [2.0, 5.86, 22.3], [3.49, 1.02, 22.42], [0.52, 0.96, 22.35], [3.09, 4.12, 23.06], [0.12, 6.34, 23.21], [2.73, 7.25, 23.75], [5.58, 2.96, 23.69], [1.94, 2.06, 24.62], [5.09, 0.21, 24.51], [3.06, 3.97, 25.15], [0.03, 6.26, 25.4], [3.1, 0.39, 25.15], [6.16, 1.77, 25.42], [1.07, 4.5, 24.88], [4.46, 5.45, 24.66], [1.54, 7.51, 26.07], [4.61, 3.05, 26.19], [4.45, 7.16, 26.47], [6.15, 2.08, 44.41], [4.6, 2.88, 44.65], [4.6, 3.95, 43.13], [6.15, 0.79, 43.1], [6.15, 1.86, 41.52], [4.6, 2.91, 41.54], [4.6, 3.95, 39.98], [6.15, 0.8, 39.98], [6.15, 1.85, 38.43], [4.6, 2.9, 38.43], [4.6, 3.95, 36.87], [6.15, 0.81, 36.87], [6.15, 1.85, 35.32], [4.6, 2.9, 35.32], [4.6, 3.95, 33.76], [6.15, 0.81, 33.76], [6.15, 1.85, 32.21], [4.6, 2.9, 32.21], [4.6, 3.95, 30.66], [6.15, 0.79, 30.65], [6.14, 1.85, 29.1], [4.62, 2.91, 29.12], [4.63, 3.96, 27.58], [6.16, 0.82, 27.54], [6.15, 6.27, 44.41], [4.6, 7.07, 44.65], [4.6, 8.15, 43.13], [6.15, 4.98, 43.1], [6.15, 6.05, 41.52], [4.6, 7.1, 41.54], [4.6, 8.15, 39.98], [6.15, 5.0, 39.98], [6.15, 6.05, 38.43], [4.6, 7.1, 38.43], [4.6, 8.15, 36.87], [6.15, 5.0, 36.87], [6.15, 6.05, 35.32], [4.6, 7.1, 35.32], [4.6, 8.15, 33.76], [6.15, 5.0, 33.76], [6.15, 6.05, 32.21], [4.6, 7.1, 32.22], [4.59, 8.14, 30.68], [6.15, 5.01, 30.66], [6.15, 6.06, 29.09], [4.6, 7.09, 29.13], [4.59, 8.25, 27.71], [6.14, 5.03, 27.5], [3.05, 2.08, 44.41], [1.5, 2.88, 44.65], [1.5, 3.95, 43.13], [3.05, 0.79, 43.1], [3.05, 1.86, 41.52], [1.5, 2.91, 41.54], [1.5, 3.95, 39.98], [3.05, 0.8, 39.98], [3.05, 1.85, 38.43], [1.5, 2.9, 38.43], [1.5, 3.95, 36.87], [3.05, 0.81, 36.87], [3.05, 1.85, 35.32], [1.5, 2.9, 35.32], [1.5, 3.95, 33.76], [3.05, 0.81, 33.76], [3.05, 1.85, 32.2], [1.5, 2.9, 32.22], [1.5, 3.96, 30.69], [3.05, 0.82, 30.63], [3.06, 1.87, 29.04], [1.48, 2.89, 29.13], [1.47, 4.16, 27.84], [3.05, 0.79, 27.54], [3.05, 6.27, 44.41], [1.5, 7.07, 44.65], [1.5, 8.15, 43.13], [3.05, 4.98, 43.1], [3.05, 6.05, 41.52], [1.5, 7.1, 41.54], [1.5, 8.15, 39.98], [3.05, 5.0, 39.98], [3.05, 6.05, 38.43], [1.5, 7.1, 38.43], [1.5, 8.15, 36.87], [3.05, 5.0, 36.87], [3.05, 6.05, 35.32], [1.5, 7.1, 35.32], [1.5, 8.15, 33.76], [3.05, 5.0, 33.76], [3.05, 6.05, 32.2], [1.5, 7.1, 32.2], [1.51, 8.14, 30.64], [3.05, 5.01, 30.63], [3.05, 6.04, 29.02], [1.5, 7.09, 29.08], [1.5, 8.21, 27.57], [3.05, 4.88, 27.49]], "largest_force_eV_per_A": 0.055}, "notes_on_the_results": {"warnings": ["InOF's bare levels, and so the dipole, are those of its partly filled plane, and may be far from a real surface's. So may the line-up, where the crystals hardly bond."]}, "run_times": ["structure search with the learned potential PET-MAD and D3 (180 atoms): 531 s on 16 vCPUs (Intel Xeon).", "r²SCAN+rVV10 potentials and edges of a bulk crystal in our DFT code, 2 runs (2 to 12 atoms): 6 to 18 s each on 16 vCPUs (AMD EPYC, Intel Xeon).", "HSE06 band edges of a bulk crystal in our DFT code, 2 runs (2 to 12 atoms): 8 to 10 s each on 16 vCPUs (AMD EPYC, Intel Xeon).", "r²SCAN+rVV10 relaxation of a slab in our DFT code, 3 runs (84 to 180 atoms): 55 to 588 s each on 16 vCPUs (AMD EPYC).", "r²SCAN+rVV10 single point of a slab in our DFT code, 3 runs (84 to 180 atoms): 83 to 159 s each on 16 vCPUs (AMD EPYC, Intel Xeon)."]}